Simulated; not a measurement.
{"subject": "Segregation of Ag to the Σ9 (221)[1-10] symmetric tilt boundary of Rh (fcc)", "series": ["Guests at the Σ9 (221)[1-10] symmetric tilt boundary of Rh (fcc), in which the guest changes", "Ag at the grain boundaries of Rh (fcc), in which the boundary changes", "Ag at the Σ9 (221)[1-10] symmetric tilt boundary of fcc metals, in which the host changes"], "method": "Plane-wave PAW r²SCAN, at a cutoff of 450 eV, with no spin–orbit coupling, zero-point energy or entropy. The periodic cell has 152 sites and one guest for every 0.87 nm² of the boundary, 9.7 Å from its images. Its size is fixed, and its second boundary, whose atoms are held, is 12.3 Å away. The learned potential PET-MAD proposed forms at the boundary from 21 starts. r²SCAN relaxed 6 of those forms, mostly the likeliest to be lowest. The perfect crystal, in a cell of 108 sites, was searched likewise. The starts had the guest both on sites and in holes, and an atom that it replaces goes to the perfect crystal. A guest beside a vacancy wasn't tried, and a large one may lie lower there. Relaxations ran to 0.015 eV/Å, looser than the program's default, on 4 k-points with a Gaussian smearing of 0.25 eV. Each energy is a single point on 28 k-points, at a smearing of 0.15 eV, with a search for lower electronic states, extrapolated to no smearing. In those the program solves a few k-points and interpolates to the rest, which isn't its default, and the search's trials take a coarser mesh. The other cells' meshes are about as dense. The other methods are such single points on r²SCAN's lowest structures, scaled to their own volume of Rh: PBEsol (360 eV, lengths × 0.9943) and RPBE (360 eV, lengths × 1.0142). Neighbours are an element's atoms up to 1.25 times as far as its nearest. A segregation energy is a form's energy less that of the guest's lowest form in the perfect crystal, so a negative one means that the boundary binds it. Whether the guest would dissolve or precipitate isn't tested.", "known_errors": "In our tests on 14 cases in metals, twice the area moved the lowest segregation energy by 0.04 eV on average (6% of the mean size, and at most 0.20 eV), and the change in the work of separation by 0.05 eV on average (5% of the mean size, and at most 0.39 eV). Harder searches on other potentials found a form over 0.05 eV lower, in the bulk or at the boundary, in none of 40 random cases, and on the faces in 1 of 40.", "lab_check": "This sort missed its lab check, of segregation energies in metals. Differences between guests' enthalpies in one metal were off by 0.43 eV, or 139% of their measured size. The median of three of our higher-energy boundaries stood for a polycrystal. Ours is the lowest site's energy at 0 K, while a measurement is made hot, and averages over many sites.", "clean_boundary": {"method": "r²SCAN", "crystal": "fcc", "sigma": 9, "disorientation_deg": 38.94, "energy_J_m2": 1.179, "excess_volume_A": 0.27, "work_of_separation_J_m2": 3.84, "roomiest_hole_radius_A": 2.08, "roomiest_hole_radius_in_the_bulk_A": 1.9, "repeat_in_coincidence_cells": 1, "found_by": "A search of 1,850 trials on interatomic potentials, ranked by the learned PET-MAD, varied the grains' slide, the boundary's number of atoms and its repeat, at the crystal's composition. r²SCAN relaxed the lowest candidates, and this is the lowest of those that ended soundly, or the simplest that ties with it."}, "in_the_perfect_crystal": [{"form": "in place of Rh", "r²SCAN": {"site_without_the_guest": {"neighbours": "12 Rh at a mean 2.69 Å", "Voronoi_volume_A3": 13.7}, "guest_to_neighbours_A": {"Rh": [2.73, 2.73, 2.73, 2.73, 2.73, 2.73, 2.73, 2.73, 2.73, 2.73, 2.73, 2.73]}, "guest_Voronoi_volume_A3": 14.4, "largest_move_of_the_host_A": 0.04, "guest_Bader_charge_e": 0.06}}], "at_the_boundary": [{"form": "in place of Rh, 1.7 Å from the plane", "such_places_per_nm2": 9.23, "r²SCAN": {"site_without_the_guest": {"neighbours": "12 Rh at a mean 2.74 Å", "Voronoi_volume_A3": 14.6}, "guest_to_neighbours_A": {"Rh": [2.68, 2.68, 2.68, 2.68, 2.74, 2.74, 2.77, 2.81, 2.81, 2.83, 2.83, 3.17]}, "guest_Voronoi_volume_A3": 15.4, "largest_move_of_the_host_A": 0.09, "guest_Bader_charge_e": 0.05, "segregation_energy_eV": -0.35}}, {"form": "in place of Rh, 1.1 Å from the plane (the roomiest site)", "such_places_per_nm2": 9.23, "r²SCAN": {"site_without_the_guest": {"neighbours": "10 Rh at a mean 2.66 Å", "Voronoi_volume_A3": 14.9}, "guest_to_neighbours_A": {"Rh": [2.54, 2.65, 2.66, 2.72, 2.73, 2.78, 2.78, 2.79, 2.79, 2.8, 3.17]}, "guest_Voronoi_volume_A3": 15.8, "largest_move_of_the_host_A": 0.13, "guest_Bader_charge_e": 0.09, "segregation_energy_eV": -0.26}}, {"form": "in place of Rh, 2.4 Å from the plane", "such_places_per_nm2": 9.23, "r²SCAN": {"site_without_the_guest": {"neighbours": "11 Rh at a mean 2.67 Å", "Voronoi_volume_A3": 14.4}, "guest_to_neighbours_A": {"Rh": [2.67, 2.68, 2.68, 2.68, 2.74, 2.74, 2.75, 2.75, 2.76, 2.77, 2.81]}, "guest_Voronoi_volume_A3": 15.3, "largest_move_of_the_host_A": 0.08, "guest_Bader_charge_e": 0.06, "segregation_energy_eV": -0.23}}, {"form": "in place of Rh, 3.6 Å from the plane", "such_places_per_nm2": 9.23, "r²SCAN": {"site_without_the_guest": {"neighbours": "12 Rh at a mean 2.69 Å", "Voronoi_volume_A3": 13.8}, "guest_to_neighbours_A": {"Rh": [2.72, 2.72, 2.72, 2.72, 2.73, 2.73, 2.76, 2.76, 2.76, 2.77, 2.77, 2.77]}, "guest_Voronoi_volume_A3": 14.6, "largest_move_of_the_host_A": 0.12, "guest_Bader_charge_e": 0.08, "segregation_energy_eV": -0.16}}, {"form": "in place of Rh, 0.6 Å from the plane", "such_places_per_nm2": 9.23, "r²SCAN": {"site_without_the_guest": {"neighbours": "10 Rh at a mean 2.63 Å", "Voronoi_volume_A3": 14.1}, "guest_to_neighbours_A": {"Rh": [2.56, 2.69, 2.69, 2.69, 2.7, 2.7, 2.7, 2.7, 2.73, 2.73]}, "guest_Voronoi_volume_A3": 15.2, "largest_move_of_the_host_A": 0.11, "guest_Bader_charge_e": 0.02, "segregation_energy_eV": -0.08}}, {"form": "in place of Rh, 3.0 Å from the plane (the tightest site)", "such_places_per_nm2": 9.23, "r²SCAN": {"site_without_the_guest": {"neighbours": "12 Rh at a mean 2.68 Å", "Voronoi_volume_A3": 13.6}, "guest_to_neighbours_A": {"Rh": [2.66, 2.69, 2.71, 2.71, 2.72, 2.72, 2.73, 2.73, 2.74, 2.74, 2.74, 2.74]}, "guest_Voronoi_volume_A3": 14.2, "largest_move_of_the_host_A": 0.06, "guest_Bader_charge_e": 0.06, "segregation_energy_eV": -0.06}}], "lowest_form": {"segregation_energy_eV": {"r²SCAN": -0.35, "PBEsol": -0.33, "RPBE": -0.32}, "agreement": "The methods agree on the sign. In r²SCAN, PBEsol and RPBE the boundary binds the guest. They span 0.03 eV, or 9% of the largest."}, "cohesion": {"method": "The cell is parted at the weakest cut that was found for the clean boundary (others may be as weak) by 13 Å of vacuum, with a dipole correction, and relaxed. The change in the work of separation is the guest's energy on the faces less that in its lowest form at the boundary (Rice and Wang's measure), so a positive one strengthens it and a negative one embrittles it. This is ideal brittle parting, with no plasticity, and it matters only as far as the guest gathers there. r²SCAN relaxed 4 of the potential's forms on the faces.", "lab_check": "This sort passed its lab check, of the sign of a guest's effect on cohesion in metals. Most of those measurements are loose, and the size of the change is unchecked.", "doubts": ["Some of these results are doubtful; see the notes after them."], "with_the_guest_in_its_lowest_form_on_or_just_under_either_face": {"form": "in place of Rh, 0.3 Å beyond the outermost plane of a face", "r²SCAN": {"site_without_the_guest": {"neighbours": "7 Rh at a mean 2.64 Å"}, "guest_off_that_site_A": 0.33, "guest_to_neighbours_A": {"Rh": [2.78, 2.78, 2.8, 2.8, 2.82, 2.82, 2.87]}, "largest_move_of_the_host_A": 0.08, "guest_Bader_charge_e": 0.05, "change_in_work_function_eV": -0.05, "segregation_energy_eV": -1.44}, "change_in_work_of_separation_eV_per_guest": {"r²SCAN": -1.09, "PBEsol": -1.14, "RPBE": -1.11}, "at_this_coverage": {"r²SCAN": {"J_m2": -0.2, "percent_of_the_clean_work": -5.2}}, "agreement": "The methods agree on the sign. In r²SCAN, PBEsol and RPBE it lowers the work of separation of the boundary. They span 0.05 eV, or 4% of the largest."}, "with_the_guest_left_where_that_cut_finds_it": {"form": "in place of Rh, 0.7 Å beneath the outermost plane of a face, though open to the vacuum", "r²SCAN": {"site_without_the_guest": {"neighbours": "9 Rh at a mean 2.66 Å"}, "guest_off_that_site_A": 0.48, "guest_to_neighbours_A": {"Rh": [2.73, 2.73, 2.75, 2.75, 2.78, 2.78, 3.02, 3.03, 3.05]}, "largest_move_of_the_host_A": 0.06, "guest_Bader_charge_e": 0.05, "change_in_work_function_eV": -0.02, "segregation_energy_eV": -1.04}, "change_in_work_of_separation_eV_per_guest": {"r²SCAN": -0.69, "PBEsol": -0.65, "RPBE": -0.65}, "at_this_coverage": {"r²SCAN": {"J_m2": -0.13, "percent_of_the_clean_work": -3.3}}, "agreement": "The methods agree on the sign. In r²SCAN, PBEsol and RPBE it lowers the work of this parting, which isn't the easiest. They span 0.04 eV, or 6% of the largest."}, "notes_on_the_results": {"doubts": ["In r²SCAN, on the faces, the cell without the guest is magnetic, which may be an artefact."]}}, "structure": {"about": "The lowest form at the boundary, relaxed in r²SCAN, in Å, from the guest outwards. The boundary is normal to z.", "cell": [[5.375, 8.062, 0.0], [-5.375, 8.062, 0.0], [0.0, 0.0, 24.61]], "atoms": "Ag 0.00 0.00 0.00; Rh 1.37 0.60 2.22; Rh -1.38 -2.17 -0.77; Rh 1.38 -2.17 -0.77; Rh -1.38 0.60 2.22; Rh -2.74 0.04 -0.03; Rh 2.74 0.05 -0.03; Rh 0.00 -0.80 -2.65; Rh -1.36 1.45 -1.99; Rh 1.36 1.45 -1.99; Rh 1.36 2.42 0.55; Rh -1.35 2.42 0.55; Rh 0.00 -1.58 2.74; Rh 0.00 -3.47 1.08; Rh -2.68 -0.78 -2.61; Rh 2.68 -0.78 -2.61; Rh 0.00 3.67 -1.38; Rh -2.68 -1.59 2.71; Rh 2.68 -1.59 2.72; Rh 0.00 1.94 4.01; Rh 2.69 -3.50 1.10; Rh -2.69 -3.50 1.10; Rh 0.00 -4.38 -1.38; Rh 4.04 0.57 2.20; Rh -4.04 0.57 2.20; Rh -1.34 -3.03 -3.28; Rh 1.35 -3.03 -3.28; Rh 0.00 4.57 1.09; Rh -4.03 1.43 -1.98; Rh 4.03 1.43 -1.98; Rh -1.34 0.56 -4.52; Rh 1.34 0.56 -4.52; Rh -2.68 3.68 -1.38; Rh 2.68 3.68 -1.38; Rh 0.00 2.78 -3.89; Rh -1.34 -0.32 4.66; Rh 1.35 -0.32 4.66; Rh 2.70 1.95 4.02; Rh -2.70 1.95 4.02; Rh 1.34 -3.93 3.33; Rh -1.34 -3.93 3.33; Rh 0.00 -1.66 -5.16; Rh 1.34 4.13 3.33; Rh -1.35 4.12 3.33; Rh 2.69 2.78 -3.89; Rh -2.69 2.78 -3.89; Rh -1.34 -5.65 0.53; Rh 1.34 -5.65 0.53; Rh 0.00 -2.56 5.26; Rh -2.69 -1.66 -5.15; Rh 2.69 -1.66 -5.15; Rh -4.03 0.56 -4.52; Rh 4.03 0.56 -4.52; Rh 1.34 5.93 -0.74; Rh -1.34 5.93 -0.74; Rh -1.34 5.04 -3.27; Rh 1.34 5.04 -3.27; Rh -4.03 -0.32 4.65; Rh 4.03 -0.32 4.65; Rh -2.69 -2.56 5.25; Rh 2.69 -2.56 5.25; Rh 0.00 -5.29 -3.89; Rh 0.00 1.03 6.55; Rh 0.00 1.91 -6.42; Rh 1.35 3.28 5.89; Rh -1.34 3.28 5.89; Rh 0.00 6.46 2.73; Rh -1.35 -3.92 -5.77; Rh 1.35 -3.92 -5.77; Rh -2.69 1.03 6.55; Rh 2.69 1.03 6.55; Rh -1.34 -0.32 -7.06; Rh 1.35 -0.32 -7.06; Rh -2.69 1.91 -6.43; Rh 2.69 1.91 -6.43; Rh 1.34 4.14 -5.77; Rh -1.34 4.15 -5.77; Rh 0.00 -6.12 4.01; Rh 1.34 -1.23 7.16; Rh -1.35 -1.23 7.16; Rh 0.00 5.50 5.25; Rh -1.34 -4.78 5.89; Rh 1.34 -4.78 5.89; Rh 0.00 7.28 -2.62; Rh 0.00 -8.01 -0.03; Rh 0.00 -2.56 -7.65; Rh -4.03 -0.32 -7.06; Rh 4.03 -0.32 -7.06; Rh 0.00 6.40 -5.15; Rh 4.03 -1.23 7.16; Rh -4.03 -1.23 7.16; Rh -2.69 -2.56 -7.66; Rh 2.69 -2.56 -7.66; Rh 0.00 -3.44 7.80; Rh -1.34 2.39 8.43; Rh 1.35 2.39 8.43; Rh 0.00 -6.16 -6.43; Rh -2.69 -3.45 7.79; Rh 2.69 -3.45 7.79; Rh -1.34 3.25 -8.31; Rh 1.34 3.25 -8.31; Rh 0.00 0.13 9.04; Rh 0.00 1.07 -8.98; Rh 0.00 4.61 7.79; Rh 0.00 5.50 -7.66; Rh 2.69 0.13 9.04; Rh -2.69 0.13 9.04; Rh -2.69 1.07 -8.98; Rh 2.69 1.07 -8.98; Rh 0.00 -7.03 6.55; Rh -1.34 -4.81 -8.31; Rh 1.34 -4.81 -8.31; Rh -1.34 -1.27 -9.57; Rh 1.34 -1.27 -9.57; Rh 1.34 -2.11 9.70; Rh -1.35 -2.11 9.70; Rh -1.34 -5.67 8.43; Rh 1.34 -5.67 8.43; Rh -4.03 -1.27 -9.57; Rh 4.03 -1.27 -9.57; Rh 0.00 -3.43 -10.12; Rh 0.00 3.73 10.33; Rh -2.69 -3.43 -10.12; Rh 2.69 -3.43 -10.12; Rh -1.34 1.48 10.93; Rh 1.34 1.48 10.93; Rh 0.00 4.64 -10.12; Rh 0.00 -4.34 10.33; Rh 2.69 3.73 10.33; Rh -2.69 3.73 10.33; Rh -1.34 0.60 -11.21; Rh 1.35 0.60 -11.21; Rh 0.00 -6.99 -8.98; Rh 1.34 5.95 9.70; Rh -1.34 5.95 9.70; Rh 0.00 -0.77 11.58; Rh 4.03 1.48 10.93; Rh -4.03 1.48 10.93; Rh 2.69 -0.77 11.58; Rh -2.69 -0.77 11.58; Rh -4.03 0.60 -11.21; Rh 4.03 0.60 -11.21; Rh 0.00 -7.93 9.04; Rh 0.00 2.76 -11.77; Rh -2.69 2.76 -11.77; Rh 2.69 2.76 -11.77; Rh -1.34 -2.96 12.26; Rh 1.34 -2.96 12.26; Rh 0.00 -5.30 -11.77; Rh -1.34 5.10 12.26; Rh 1.35 5.10 12.26; Rh 0.00 7.29 11.58"}, "run_times": ["relaxations with the learned potential PET-MAD, which propose the guest's sites, 3 runs (108 to 152 atoms): 170 to 275 s each on 16 vCPUs (AMD EPYC).", "r²SCAN relaxation, 12 runs (108 to 152 atoms): 100 to 1,346 s each on 8 vCPUs (AMD EPYC, AMD EPYC 9755, Intel Xeon, Intel Xeon Platinum 8259CL).", "r²SCAN single point, with a search for lower electronic states, in the DFT code, 3 runs (108 to 152 atoms): 33 to 67 s each on one H200.", "PBEsol stresses of the perfect crystal, for its lattice, in the DFT code (1 atoms): 6 s on 16 vCPUs (AMD EPYC).", "PBEsol single point, with a search for lower electronic states, in the DFT code, 2 runs (108 atoms): 144 to 359 s each on 8 vCPUs (AMD EPYC).", "RPBE stresses of the perfect crystal, for its lattice, in the DFT code (1 atoms): 5 s on 16 vCPUs (AMD EPYC).", "RPBE single point, with a search for lower electronic states, in the DFT code, 2 runs (108 atoms): 247 to 429 s each on 8 vCPUs (AMD EPYC).", "r²SCAN single point, with a search for lower electronic states, in the DFT code (152 atoms): 1,480 s on 16 vCPUs (AMD EPYC).", "r²SCAN single point, with a search for lower electronic states, in the DFT code, 9 runs (152 to 153 atoms): 55 to 80 s each on one H100.", "PBEsol single point, with a search for lower electronic states, in the DFT code, 3 runs (152 atoms): 24 to 31 s each on one H100.", "PBEsol single point, with a search for lower electronic states, in the DFT code, 2 runs (152 atoms): 22 to 24 s each on one H200.", "RPBE single point, with a search for lower electronic states, in the DFT code, 3 runs (152 atoms): 26 to 38 s each on one H100.", "RPBE single point, with a search for lower electronic states, in the DFT code, 2 runs (152 atoms): 24 s each on one H200.", "r²SCAN relaxation (152 atoms): 36 s on one H200.", "r²SCAN relaxation, 5 runs (152 to 153 atoms): 38 to 43 s each on one H100."]}